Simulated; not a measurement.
{"formula": "La2Rh2AuSi3", "space_group": "Amm2", "property": "plasma frequency and Fermi velocity", "method": {"name": "r²SCAN", "program": "The DFT code and BoltzTraP2 26.3.1", "known_error": "In our tests on 28 metals, its plasma frequencies missed the measured ones by 13% in the median and were mostly too high, most of all in the magnets Fe and FeSn, at 1.7 and 2.6 times the measured."}, "notes": ["BoltzTraP2 interpolated the bands from 1573 irreducible k-points. The sums over the Fermi surface are at 300 K, without spin–orbit coupling. The plasma frequency is Drude's, unscreened. All electrons are taken to have one mean free path λ, which isn't calculated. Correlations that make electrons heavier are left out."], "structure": {"cell": {"a": 4.202, "b": 4.176, "c": 17.772}, "sites": [["La", "2a", 0, 0, 0], ["La", "2b", 0.5, 0, 0.2132], ["Rh", "2a", 0, 0, 0.3572], ["Rh", "2b", 0.5, 0, 0.8568], ["Au", "2a", 0, 0, 0.6431], ["Si", "2a", 0, 0, 0.7887], ["Si", "2b", 0.5, 0, 0.4272], ["Si", "2b", 0.5, 0, 0.5662]], "relaxed_in": "r²SCAN", "starting_structure": "a guess, made by putting other elements into another crystal's structure, and relaxing or resizing it with learned potentials"}, "values": {"plasma_frequency_eV": 3.24, "rms_fermi_velocity_1e5_m_per_s": 3.81, "resistivity_times_mean_free_path_1e-16_ohm_m2": 20.5, "lowest_plasma_frequency_eV": 2.82, "highest_plasma_frequency_eV": 3.72, "resistivity_times_mean_free_path_along_best_axis_1e-16_ohm_m2": 19.9, "resistivity_times_mean_free_path_along_worst_axis_1e-16_ohm_m2": 21.1}, "ground_state": {"method": "r²SCAN", "program": "dft", "energy_above_hull_meV_per_atom": 2, "magnetic_order": "none"}, "notes_on_the_results": {"notes": ["The plasma frequency is 3.72 eV along c, 3.10 along a and 2.82 along b, with a root mean square of 3.24. On their own k-mesh, these sums have 0.54 states per eV and atom at the Fermi level.", "The resistivity times λ is 19.9 × 10⁻¹⁶ Ω m² along b, 20.5 along c and 21.1 along a, with a harmonic mean of 20.5."]}, "run_times": {"this_property": ["r²SCAN single point with band energies (8 atoms, 320 k-points, bands at 108 k-points): 31 s on 4 vCPUs (AMD EPYC).", "r²SCAN single point with band energies, 6 runs (8 atoms, 320 k-points): from 14 s (bands at 238 k-points) to 42 s (bands at 1,573 k-points) on 16 vCPUs (AMD EPYC), summing to 2.2 min.", "BoltzTraP2, band interpolation and Boltzmann transport, 4 runs (8 atoms, 7 bands): from 3 s (108 irreducible k-points) to 15 s (1,573 irreducible k-points) on 4 vCPUs (AMD EPYC), summing to 26 s.", "Together these used 40 vCPU-minutes."]}}